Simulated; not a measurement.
{"series": "Adsorption of InMe2(dmp) on bare oxides", "what_changes": "the oxide", "about": "These values are gathered from the members' own records, and the series may have further members that aren't given here. A pair of members is compared in the methods that have both. The methods disagree on it if two put it in opposite orders, each by more than any stated margin, and it's otherwise too close to tell if one is within that margin. Signs are counted likewise. A percentage is null where the mean size is within the margin. Agreement between methods doesn't show that they're right.", "quantities": [{"quantity": "adsorption energy, in eV", "methods_and_checks": ["Plane-wave PAW DFT, with one adsorbate in a periodic slab's cell. A learned potential proposed the poses, r²SCAN+rVV10 relaxed the best, and the other functionals took its lowest structure, which they relaxed again on metals and left as it was elsewhere, so another form may be lower in them. Each value is for the lowest structure found in which the adsorbate stays whole, counted from the clean slab and the free adsorbate, and is negative for binding. A member that reacted in every start, or in effect in its lowest structure, is missing. Reactions weren't searched for and no barrier was calculated, so a member with no remark on a lower product may be only metastable too. Members can also differ in their cell, as each one's coverage shows, and unlike surfaces in their slab's thickness and in how fully they're ended."], "members": [{"member": "bare wurtzite ZnO(10-10)", "note": "0.7 per nm²; N bonded to the surface's Zn at 2.09 Å, with 1 In–N bond much stretched; its class is unchecked against measurements; its own record has a doubt", "r²SCAN+rVV10": -2.41, "rev-vdW-DF2": -1.92, "RPBE-D3": -2.38, "HSE06-D3": -2.42, "ωB97M-V": -2.4}, {"member": "bare β-Ga₂O₃(010)", "note": "0.7 per nm²; C bonded to the surface's Ga at 1.98 Å, with 1 In–C bond much stretched; counted from a metastable form of the clean slab; the search also met a lower product of a reaction, at -3.69 eV in r²SCAN+rVV10; its class is unchecked against measurements; its own record has a doubt", "r²SCAN+rVV10": -3.32, "rev-vdW-DF2": -2.77, "RPBE-D3": -2.54, "HSE06-D3": -3.25, "ωB97M-V": -3.35}], "agreement": {"margin": 0.05, "all methods": {"on_each_member's_sign": {"agree": 2, "disagree": 0}, "on_each_pair's_order": {"agree": 1, "disagree": 0}}, "rev-vdW-DF2 against r²SCAN+rVV10": {"on_each_member's_sign": {"agree": 2, "disagree": 0}, "on_each_pair's_order": {"agree": 1, "disagree": 0}, "mean_difference": 0.52, "mean_absolute_difference_as_percent_of_the_mean_size": 18.2, "mean_absolute_difference_in_changes_between_members_as_percent_of_their_mean_size": 6.6}, "RPBE-D3 against r²SCAN+rVV10": {"on_each_member's_sign": {"agree": 2, "disagree": 0}, "on_each_pair's_order": {"agree": 1, "disagree": 0}, "mean_difference": 0.405, "mean_absolute_difference_as_percent_of_the_mean_size": 14.1, "mean_absolute_difference_in_changes_between_members_as_percent_of_their_mean_size": 82.4}, "HSE06-D3 against r²SCAN+rVV10": {"on_each_member's_sign": {"agree": 2, "disagree": 0}, "on_each_pair's_order": {"agree": 1, "disagree": 0}, "mean_difference": 0.03, "mean_absolute_difference_as_percent_of_the_mean_size": 1.4, "mean_absolute_difference_in_changes_between_members_as_percent_of_their_mean_size": 8.8}, "ωB97M-V against r²SCAN+rVV10": {"on_each_member's_sign": {"agree": 2, "disagree": 0}, "on_each_pair's_order": {"agree": 1, "disagree": 0}, "mean_difference": -0.01, "mean_absolute_difference_as_percent_of_the_mean_size": 0.7, "mean_absolute_difference_in_changes_between_members_as_percent_of_their_mean_size": 4.4}}}]}